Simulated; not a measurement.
{"material": "amorphous Si₅₂La₃₅Y₁₃ oxynitride with 6% N", "family": "silicate, aluminate and oxynitride glasses", "design": {"Al": 0, "Mg": 0, "Sr": 0, "La": 35, "Y": 13, "Sc": 0, "Ta": 0, "Ti": 0, "nitrogen": 6}, "nominal_atomic_percent": {"Si": 19.2, "La": 12.92, "Y": 4.8, "O": 59.3, "N": 3.79}, "method": "One small cell of this glass, which a learned potential quenched from the melt. r²SCAN in the DFT code relaxed the atoms without spin, in a cell whose volume the potential had set, and HSE06 was run on the result. A gap lies between a cell's highest filled and lowest empty levels at Γ, so tail and defect states count. The formation energy is from the elements' crystals and O₂ and N₂ molecules, with no correction. The quench is many orders of magnitude faster than any real melt's, and the glass has no hydrogen or pores, so a deposited film may be denser or lighter. This composition may crystallise, unmix or lose nitrogen when it is really melted.", "check_against_measurements": "None of these values has been checked against measurements.", "atoms_in_the_cell": {"La": 11, "N": 3, "O": 48, "Si": 15, "Y": 4}, "shows_crystalline_order": false, "formation_energy_ev_per_atom": -3.238, "r2scan_gap_ev": 4.179, "hse06_gap_ev": 5.169, "relaxation": {"converged": true, "steps": 7, "energy_change_ev": -0.154, "largest_force_left_ev_per_angstrom": 0.055}, "structure_from_the_learned_potential": {"cubic_cell_side_angstrom": 10.528, "positions_angstrom": {"La": [[3.239, 3.483, 8.807], [6.577, 8.938, 0.575], [4.182, 9.461, 7.088], [5.978, 6.507, 3.478], [9.725, 7.542, 2.764], [1.184, 3.858, 5.057], [8.336, 1.375, 8.425], [0.104, 8.781, 6.486], [3.105, 7.524, 0.693], [0.935, 0.134, 9.995], [1.406, 0.437, 3.422]], "N": [[9.508, 1.554, 0.108], [2.352, 8.336, 3.388], [10.414, 0.453, 7.8]], "O": [[7.405, 2.438, 6.6], [2.684, 5.479, 0.022], [3.962, 0.12, 3.545], [9.407, 4.285, 4.986], [7.21, 9.847, 8.806], [2.154, 7.889, 7.434], [4.881, 8.466, 2.326], [5.51, 6.349, 0.908], [4.623, 8.389, 4.965], [4.966, 3.377, 7.02], [5.745, 2.49, 4.612], [9.769, 1.556, 2.878], [0.042, 1.782, 5.403], [3.285, 0.946, 9.26], [7.538, 3.086, 2.668], [0.612, 8.338, 9.899], [1.851, 10.514, 5.99], [9.705, 9.484, 4.412], [7.354, 0.36, 4.296], [5.34, 0.761, 6.737], [3.602, 5.821, 3.262], [1.385, 2.909, 0.217], [7.232, 4.38, 0.441], [4.355, 9.078, 9.757], [8.722, 7.873, 0.486], [10.373, 10.005, 1.604], [7.554, 8.291, 3.646], [4.721, 3.737, 1.264], [9.974, 6.035, 9.615], [1.105, 5.897, 2.977], [5.232, 0.57, 0.68], [5.31, 4.637, 9.339], [9.983, 3.563, 9.029], [6.266, 7.63, 7.711], [2.715, 10.131, 0.926], [0.986, 5.358, 7.547], [8.969, 8.038, 8.327], [8.12, 5.715, 2.582], [9.692, 4.071, 1.212], [2.021, 6.296, 5.376], [9.57, 6.881, 5.324], [2.058, 2.758, 3.351], [7.708, 0.191, 1.624], [7.1, 5.653, 5.5], [7.949, 9.193, 6.274], [3.623, 5.638, 7.388], [8.84, 5.255, 7.353], [1.803, 2.533, 7.075]], "Si": [[5.779, 2.228, 6.2], [5.638, 4.792, 0.393], [9.253, 0.704, 1.597], [0.927, 1.198, 6.681], [9.713, 7.626, 9.779], [2.26, 6.355, 7.019], [10.089, 5.054, 8.367], [3.965, 9.023, 3.593], [3.939, 0.024, 10.44], [8.059, 9.491, 4.619], [7.508, 8.638, 7.767], [2.313, 6.69, 3.771], [8.718, 5.572, 5.704], [8.159, 4.296, 1.784], [10.295, 3.051, 0.098]], "Y": [[8.467, 2.304, 4.542], [5.821, 5.407, 7.375], [5.849, 1.378, 2.736], [2.602, 4.174, 1.781]]}}, "structure_relaxed_by_dft": {"cubic_cell_side_angstrom": 10.528, "positions_angstrom": {"La": [[3.214, 3.48, 8.825], [6.554, 8.938, 0.553], [4.104, 9.563, 7.011], [5.965, 6.501, 3.466], [9.741, 7.516, 2.776], [1.205, 3.842, 5.074], [8.253, 1.408, 8.482], [0.075, 8.78, 6.517], [3.114, 7.498, 0.618], [0.937, 0.181, 10.003], [1.351, 0.442, 3.431]], "N": [[9.489, 1.578, 0.128], [2.347, 8.316, 3.382], [10.325, 0.458, 7.787]], "O": [[7.38, 2.508, 6.644], [2.697, 5.423, 0.007], [3.96, 0.105, 3.574], [9.403, 4.272, 4.967], [7.238, 9.834, 8.806], [2.148, 7.915, 7.394], [4.881, 8.455, 2.323], [5.482, 6.319, 0.908], [4.609, 8.36, 4.948], [4.896, 3.422, 6.942], [5.811, 2.507, 4.596], [9.739, 1.546, 2.892], [0.06, 1.757, 5.364], [3.299, 0.969, 9.267], [7.552, 3.095, 2.642], [0.616, 8.371, 9.859], [1.836, 10.513, 6.072], [9.704, 9.482, 4.416], [7.342, 0.341, 4.323], [5.332, 0.821, 6.745], [3.623, 5.813, 3.24], [1.393, 2.86, 0.247], [7.24, 4.383, 0.432], [4.372, 9.102, 9.737], [8.719, 7.89, 0.471], [10.346, 10.009, 1.599], [7.571, 8.279, 3.619], [4.728, 3.713, 1.251], [10.004, 6.06, 9.63], [1.118, 5.867, 2.991], [5.229, 0.564, 0.693], [5.33, 4.589, 9.333], [10.061, 3.598, 9.053], [6.291, 7.596, 7.762], [2.712, 10.138, 0.914], [1.038, 5.379, 7.571], [8.978, 8.017, 8.305], [8.126, 5.719, 2.568], [9.721, 4.094, 1.224], [2.07, 6.255, 5.372], [9.601, 6.857, 5.296], [2.055, 2.72, 3.377], [7.684, 0.182, 1.628], [7.121, 5.653, 5.525], [7.916, 9.152, 6.26], [3.647, 5.687, 7.427], [8.91, 5.247, 7.345], [1.75, 2.516, 7.13]], "Si": [[5.776, 2.281, 6.193], [5.641, 4.771, 0.385], [9.226, 0.704, 1.609], [0.869, 1.201, 6.697], [9.718, 7.648, 9.769], [2.289, 6.379, 7.006], [10.144, 5.079, 8.381], [3.951, 9.012, 3.579], [3.934, 0.026, 10.438], [8.059, 9.473, 4.61], [7.512, 8.622, 7.765], [2.329, 6.672, 3.763], [8.74, 5.558, 5.698], [8.173, 4.302, 1.765], [10.31, 3.058, 0.113]], "Y": [[8.428, 2.322, 4.537], [5.835, 5.411, 7.39], [5.844, 1.345, 2.743], [2.614, 4.167, 1.802]]}}, "run_times": ["a learned potential's quench at 7 K/ps in LAMMPS, 4 melts to a run, 4 runs (398 to 401 atoms): 3,393 to 3,418 s each on 4 vCPUs (AMD EPYC).", "a learned potential's quench of 6 small cells in LAMMPS (81 atoms): 161 s on 4 vCPUs (Intel Xeon).", "r²SCAN relaxation, 6 runs (76 to 84 atoms): 32 to 103 s each on 16 vCPUs (AMD EPYC, Intel Xeon).", "r²SCAN single point, 6 runs (76 to 84 atoms): 6 to 20 s each on 16 vCPUs (AMD EPYC, Intel Xeon).", "HSE06 single point, 6 runs (76 to 84 atoms): 15 to 30 s each on 16 vCPUs (AMD EPYC, Intel Xeon)."]}